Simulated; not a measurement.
{"formula": "Ag2P7", "space_group": "C2/m", "property": "effective masses", "method": {"name": "r²SCAN without spin–orbit coupling or phonons, as the bare bands' conductivity masses, averaged over each edge's carriers at 300 K", "program": "The DFT code and BoltzTraP2 26.3.1", "known_error": "In our tests against HSE06 with spin–orbit coupling, r²SCAN's mean masses were 8% off for the electrons of 12 semiconductors and 13% off for the holes of nine, which were mostly too light."}, "notes": ["A carrier's mass is the harmonic mean over directions.", "The distance to the next band is the least at one k-point, among the states within 0.1 eV of the edge.", "A density-of-states mass gives the effective density of states at 300 K, and can lie under the conductivity mass where a band isn't parabolic.", "Coordinates of k are in the reciprocal axes of the conventional cell.", "The remaining notes are on the crystal's structure and ground state.", "The gap in r²SCAN is typically 20 to 30% too narrow, by our tests."], "values": {"electron_mass_mₑ": 0.73, "electron_masses_by_direction_mₑ": {"at 4° from the normal to the ab plane": 0.46, "at 4° from a": 0.82, "along b": 1.4}, "electron_density_of_states_mass_mₑ": 0.65, "effective_density_of_conduction_states_at_300_K_per_cm3": 1.3e+19, "conduction_bottom_at": "Γ", "distance_to_the_next_conduction_band_eV": 0.08, "hole_mass_mₑ": 1.0, "hole_masses_by_direction_mₑ": {"at 17° from the normal to the ab plane": 0.53, "along b": 1.5, "at 17° from a": 2.6}, "hole_density_of_states_mass_mₑ": 2.2, "effective_density_of_valence_states_at_300_K_per_cm3": 8.1e+19, "valence_top_at": "near k = (0.56, 0, −0.56)", "distance_to_the_next_valence_band_eV": 0.07}, "structure": {"cell": {"a": 13.415, "b": 7.597, "c": 15.304, "beta": 109.7}, "sites": [["Ag", "4i", 0.0392, 0, 0.3548], ["Ag", "4i", 0.1548, 0, 0.9687], ["Ag", "4i", 0.2736, 0, 0.5677], ["Ag", "4i", 0.3909, 0, 0.205], ["P", "4i", 0.1169, 0, 0.794], ["P", "4i", 0.2334, 0, 0.3937], ["P", "4i", 0.3549, 0, 0.0365], ["P", "4i", 0.4717, 0, 0.6362], ["P", "8j", 0.0181, 0.2668, 0.5759], ["P", "8j", 0.089, 0.2776, 0.0223], ["P", "8j", 0.1215, 0.3503, 0.1707], ["P", "8j", 0.1937, 0.2521, 0.6256], ["P", "8j", 0.2094, 0.2253, 0.777]], "relaxed_in": "r²SCAN", "starting_structure": "a guess, made by putting other elements into another crystal's structure, and relaxing or resizing it with learned potentials"}, "ground_state": {"method": "r²SCAN", "program": "dft", "energy_above_hull_meV_per_atom": 4, "magnetic_order": "none"}, "run_times": {"this_property": ["r²SCAN single point with band energies, 6 runs (36 atoms, 15 k-points): from 17 s (bands at 23 k-points) to 2.5 min (bands at 320 k-points) on 16 vCPUs (AMD EPYC), summing to 8.3 min.", "r²SCAN single point with band energies (36 atoms, 15 k-points, bands at 1 k-point): 25 s on 4 vCPUs (AMD EPYC).", "BoltzTraP2, band interpolation and Boltzmann transport (36 atoms, 11 bands, 633 irreducible k-points): 9 s on 4 vCPUs (AMD EPYC).", "Together these used 2.2 vCPU-hours."]}}